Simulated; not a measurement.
{"material": "Fm-3m ScS(100) on Cc Cu₂SiS₃(010)", "family": "metals on semiconductors and insulators", "design": {"substrate": "Cu2SiS3", "film": "ScS", "fit": 1}, "method": "One abrupt interface between two stoichiometric slabs in vacuum, at 0 K, with the film strained to the substrate. Indices are on the axes of each space group's standard setting. Each crystal was relaxed beforehand in r²SCAN+rVV10 in VASP. The learned potential PET-MAD ranked its faces and endings, and with D3 chose the arrangement, and but for magnetic metals and some other magnets set the film's thinning and inner displacements and each slab's far face, which DFT holds as they are. r²SCAN+rVV10 in our DFT code (PAW, 480 eV, dipole correction) relaxed up to 6 Å on each side of the interface, and the same atoms of each slab alone, for up to three pairs of endings. The values are those of the pair with the highest work of separation less the cost of its two cuts, which is the potential's less what the bare slabs gain in DFT. Band edges are those of the unstrained bulk crystals in HSE06, plus any spin–orbit shift from r²SCAN in VASP, lined up by the atoms' potentials in each slab's middle, and followed to the interface along any field there.", "check_against_measurements": {"summary": "The barriers were compared with published measurements on 249 pairs, whatever face was measured and with a pair's two barriers related by its measured gap, and were 0.45 eV off for electrons and 0.53 for holes (root mean square), with the largest misses on wide gaps. Their differences between two substrates under one metal beat predicting none, though for electrons only narrowly without the gaps of over 5 eV, but those between two metals on one substrate didn't: they were 0.44 eV off against 0.38, though 70% of those measured at 0.2 eV or more had the right sign. The works were compared with those of 62 pairs, mostly from liquid drops on ceramics or glass and then raised by 28% (the median by which the solid metals' calculated surface energies exceed their liquids' measured surface tensions), and were 0.76 J/m² too high on average, most of all on nitrides, SiC and diamond, and their differences were worse than predicting none (1.04 against 0.54 J/m²). The dipole is unchecked. Where two metals' barriers were calculated to differ by 0.65 eV or more, the measured difference was typically a third of that, so a ranking of metals is the calculation's, and may not hold in real contacts. The 25 electron barriers that were calculated at 0.6 eV or less, with 1.5 eV or more for holes, were 0.5 eV too low on average. About a fifth of the library was added after this comparison: most of its magnets, ordered alloys and semimetals, every crystal of over 24 atoms, and those with Pr, Nd or a noble gas. Eleven electron barriers with those metals, seven of them Cr's, were then 0.77 eV off, or 0.43 without Cr on BN, which was 2.2 eV too low. Three more were stopped unfinished.", "properties": {"electron barrier": {"bar": "missed, with an error in a change of substrate of 0.63 eV, against a bar of 0.40 and 1.31 for predicting no change", "least_change_taken_as_resolved": "0.65 eV"}, "hole barrier": {"bar": "missed, with an error in a change of substrate of 0.80 eV, against a bar of 0.40 and 1.71 for predicting no change", "least_change_taken_as_resolved": "0.8 eV"}}, "failed": {"a barrier's change between two metals on one substrate": "an error of 0.44 eV, against a bar of 0.40 and 0.38 for predicting no change", "work of separation": "an error in a change of 1.04 J/m², against a bar of 0.45 and 0.54 for predicting no change"}}, "warnings": ["Nothing tests how far the two crystals would react in time, or whether this interface could be grown. Other faces, endings or oxygen contents can give very different values."], "caution": "Some of these results are doubtful; see the notes after them.", "substrate": {"formula": "Cu2SiS3", "space_group": "Cc", "lattice_lengths_A": [6.284, 11.067, 6.266], "face": "(010)", "cells_in_the_ending": 1, "outer_planes_before_relaxing": "CuSiS₂, Cu₂S₂ at 1.9 Å", "on_the_relaxed_bare_face": "each element's outermost atom lies at a depth of 0.0 Å for S, 0.9 Å for Cu and 0.9 Å for Si", "hse06_gap_eV": 2.51, "r2scan_rvv10_gap_without_spin_orbit_coupling_eV": 1.66, "spin_orbit_coupling_included": true, "bare_ionisation_energy_eV": 6.07, "bare_electron_affinity_eV": 3.56}, "film": {"formula": "ScS", "space_group": "Fm-3m", "lattice_lengths_A": [5.205, 5.205, 5.205], "face": "(100)", "cells_in_the_ending": 1, "outer_planes_before_relaxing": "ScS, ScS at 2.6 Å", "on_the_relaxed_bare_face": "each element's outermost atom lies at a depth of 0.0 Å for S and 0.3 Å for Sc", "note": "The lattice lengths are the unstrained crystal's, and the bare levels the strained film's.", "bare_work_function_eV": 2.73}, "fit": "8 cells of ScS(100) on 3 of Cu₂SiS₃(010), with [01-1] along [101], in 112.1 Å² and 224 atoms; the film is strained by +3.7% and −0.2% in the plane and −0.3% along its normal", "values": {"electron_barrier_eV": 1.26, "hole_barrier_eV": 1.24, "work_of_separation_J_per_m2": 1.1, "shortest_distance_across_A": 2.55, "interface_dipole_eV": -2.09}, "standard_errors": {}, "definitions": {"electron_barrier_eV": "The substrate's conduction edge less the Fermi level.", "hole_barrier_eV": "The Fermi level less the substrate's valence edge.", "work_of_separation_J_per_m2": "The energy to part the interface into two relaxed slabs, with the film still strained.", "shortest_distance_across_A": "The shortest distance between an atom of the substrate and one of the film.", "interface_dipole_eV": "How far joining raises the film's levels against the substrate's, from where a common vacuum level puts them."}, "search": ["the learned potential PET-MAD, with D3's dispersion, relaxed 32 placings, and has a work of separation of 1.19 J/m² for this one", "Cu₂SiS₃ ends, before relaxing and in one cell of its face, in CuSiS₂, Cu₂S₂ at 1.9 Å", "ScS ends, before relaxing and in one cell of its face, in ScS, ScS at 2.6 Å"], "other_endings": [], "bonding": "shortest distance across 2.55 Å (Sc–S, the film's atom first); contacts within 1.17 times their covalent radii and 0.7 Å of both atoms' shortest: Sc–S 6.2 per nm² at 2.55–2.99 Å, Sc–Si 4.5 per nm² at 2.89–3.07 Å", "structure": {"cell_A": [[4.291, 5.966, 0.0], [-14.509, 5.966, 0.0], [0.0, 0.0, 48.0]], "symbols": "S S Si Cu S Cu Cu S Cu Si S S S S Si Cu S Cu Cu S Cu Si S S S S Si Cu S Cu Cu S Cu Si S S S S Si Cu S Cu Cu S Cu Si S S S S Si Cu S Cu Cu S Cu Si S S S S Si Cu S Cu Cu S Cu Si S S S S Si Cu S Cu Cu S Cu Si S S S S Si Cu S Cu Cu S Cu Si S S S S Si Cu S Cu Cu S Cu Si S S S S Si Cu S Cu Cu S Cu Si S S S S Si Cu S Cu Cu S Cu Si S S S S Si Cu S Cu Cu S Cu Si S S Sc S Sc S Sc S Sc S Sc S Sc S Sc S Sc S Sc S Sc S Sc S Sc S Sc S Sc S Sc S Sc S Sc S Sc S Sc S Sc S Sc S Sc S Sc S Sc S Sc S Sc S Sc S Sc S Sc S Sc S Sc S Sc S Sc S Sc S Sc S Sc S Sc S Sc S Sc S Sc S", "substrate_atoms": 144, "positions_from_the_learned_potential_A": [[-8.11, 8.29, 7.13], [-10.44, 5.19, 7.26], [-6.49, 9.25, 7.98], [-8.64, 6.3, 8.01], [-5.05, 8.29, 9.15], [-7.05, 2.97, 9.11], [-5.05, 5.96, 9.24], [-9.22, 11.24, 9.42], [-6.08, 8.96, 11.06], [-8.15, 6.1, 11.11], [-8.23, 8.19, 11.14], [-10.24, 5.31, 11.21], [-9.09, 11.27, 12.9], [-5.11, 8.2, 12.99], [-5.02, 6.11, 13.0], [-9.23, 8.96, 13.03], [-10.4, 5.27, 14.7], [-1.99, 5.98, 14.77], [-6.11, 8.96, 14.89], [-8.26, 8.26, 14.95], [-5.11, 5.97, 16.63], [-9.14, 9.09, 16.66], [-9.23, 11.18, 16.66], [-4.96, 8.28, 16.76], [-8.1, 8.28, 18.43], [-10.39, 5.22, 18.53], [-6.01, 9.09, 18.53], [-8.24, 5.97, 18.56], [-5.12, 8.26, 20.24], [-7.27, 3.0, 20.3], [-5.12, 5.98, 20.42], [-9.24, 11.24, 20.49], [-6.1, 8.96, 22.16], [-8.16, 6.11, 22.19], [-8.24, 8.2, 22.2], [-10.24, 5.3, 22.29], [-9.12, 11.3, 24.03], [-5.12, 8.2, 24.03], [-5.04, 6.11, 24.03], [-9.35, 9.04, 23.98], [-10.34, 5.23, 25.77], [-2.03, 6.14, 25.72], [-6.12, 8.86, 25.96], [-8.27, 8.29, 25.79], [-5.48, 6.3, 27.18], [-8.83, 8.74, 27.77], [-9.16, 11.0, 27.85], [-5.05, 8.36, 27.91], [0.13, 2.33, 7.13], [2.09, 5.19, 7.26], [1.75, 3.28, 7.98], [-0.4, 0.33, 8.01], [-11.32, 8.29, 9.15], [-9.03, 8.93, 9.11], [-11.31, 5.96, 9.24], [-0.97, 5.27, 9.42], [-12.34, 8.96, 11.06], [-14.41, 6.1, 11.11], [0.01, 2.23, 11.14], [2.29, 5.31, 11.21], [-0.84, 5.3, 12.9], [-11.38, 8.2, 12.99], [-11.29, 6.11, 13.0], [-0.99, 2.99, 13.03], [2.13, 5.27, 14.7], [-8.26, 5.98, 14.77], [2.13, 3.0, 14.89], [-0.01, 2.29, 14.95], [-11.37, 5.97, 16.63], [-0.9, 3.12, 16.66], [-0.99, 5.22, 16.66], [-11.23, 8.28, 16.76], [0.14, 2.32, 18.43], [2.14, 5.22, 18.53], [2.23, 3.12, 18.53], [0.0, 0.01, 18.56], [-11.39, 8.26, 20.24], [-9.24, 8.96, 20.3], [-11.39, 5.98, 20.42], [-1.0, 5.27, 20.49], [2.15, 2.99, 22.16], [0.09, 0.14, 22.19], [-0.0, 2.23, 22.2], [2.29, 5.3, 22.29], [-0.83, 5.28, 23.98], [-11.44, 8.18, 24.1], [-11.29, 6.09, 24.09], [-0.89, 2.93, 24.2], [2.18, 5.23, 25.8], [-8.19, 6.05, 25.87], [-12.35, 8.86, 26.1], [-0.03, 2.35, 26.22], [-11.61, 6.2, 27.36], [-1.18, 3.19, 27.84], [-1.16, 5.37, 27.69], [-11.06, 8.29, 27.9], [-1.85, 8.29, 7.13], [-4.17, 5.19, 7.26], [-4.51, 3.28, 7.98], [-2.37, 6.3, 8.01], [-3.07, 2.32, 9.15], [-0.79, 2.97, 9.11], [1.22, 5.96, 9.24], [-7.24, 5.27, 9.42], [-4.1, 2.99, 11.06], [-1.88, 6.1, 11.11], [-1.97, 8.19, 11.14], [-3.97, 5.31, 11.21], [-7.11, 5.3, 12.9], [-3.14, 2.23, 12.99], [1.24, 6.11, 13.0], [-7.25, 2.99, 13.03], [-4.14, 5.27, 14.7], [-0.01, 0.01, 14.77], [-4.13, 3.0, 14.89], [-1.99, 8.26, 14.95], [1.16, 5.97, 16.63], [-7.17, 3.12, 16.66], [-7.26, 5.22, 16.66], [-2.99, 2.32, 16.76], [-1.83, 8.28, 18.43], [-4.12, 5.22, 18.53], [-4.04, 3.12, 18.53], [-1.97, 5.97, 18.56], [-3.15, 2.29, 20.24], [-1.0, 3.0, 20.3], [1.14, 5.98, 20.42], [-7.27, 5.27, 20.49], [-4.12, 2.99, 22.16], [-1.89, 6.11, 22.19], [-1.98, 8.2, 22.2], [-3.98, 5.3, 22.29], [-7.11, 5.3, 23.97], [-3.07, 2.21, 24.03], [1.27, 6.08, 24.1], [-7.31, 3.04, 24.0], [-4.15, 5.28, 25.74], [-14.46, 6.04, 26.04], [-4.27, 2.98, 25.77], [-2.12, 8.38, 25.95], [0.84, 6.26, 27.25], [-7.17, 2.99, 27.84], [-7.33, 5.25, 27.85], [-3.24, 2.45, 27.73], [-0.39, 4.88, 40.58], [-0.86, 7.49, 40.87], [-0.86, 7.49, 38.2], [-0.39, 4.88, 38.13], [-0.39, 4.89, 35.6], [-0.86, 7.5, 35.6], [-0.87, 7.5, 33.02], [-0.4, 4.87, 32.9], [-0.5, 4.79, 30.06], [-0.88, 7.5, 30.49], [-2.53, 1.9, 40.58], [-3.0, 4.51, 40.87], [-3.0, 4.51, 38.2], [-2.53, 1.9, 38.13], [-2.53, 1.9, 35.6], [-3.0, 4.51, 35.6], [-3.04, 4.54, 33.01], [-2.53, 1.91, 32.9], [-2.48, 2.04, 30.09], [-3.15, 4.62, 30.45], [-3.48, 7.12, 40.58], [-8.24, 3.76, 40.87], [-8.24, 3.76, 38.2], [-3.48, 7.12, 38.13], [-3.48, 7.12, 35.6], [-8.24, 3.77, 35.6], [-8.27, 3.79, 33.09], [-3.5, 7.15, 32.93], [-3.54, 7.33, 30.04], [-8.37, 3.87, 30.61], [-5.62, 4.14, 40.58], [-6.1, 6.75, 40.87], [-6.09, 6.75, 38.2], [-5.62, 4.13, 38.13], [-5.62, 4.14, 35.6], [-6.1, 6.75, 35.6], [-6.11, 6.76, 33.08], [-5.65, 4.14, 32.93], [-5.83, 4.13, 30.01], [-6.14, 6.76, 30.55], [-6.57, 9.36, 40.58], [-11.33, 6.0, 40.87], [-11.33, 6.0, 38.2], [-6.57, 9.35, 38.13], [-6.57, 9.36, 35.6], [-11.33, 6.0, 35.6], [-11.3, 5.98, 33.05], [-6.57, 9.35, 32.97], [-6.61, 9.24, 29.86], [-11.23, 5.91, 30.47], [-8.72, 6.37, 40.58], [-9.19, 8.98, 40.87], [-9.19, 8.98, 38.2], [-8.71, 6.37, 38.13], [-8.71, 6.38, 35.6], [-9.19, 8.99, 35.6], [-9.17, 8.98, 33.12], [-8.71, 6.38, 32.98], [-8.64, 6.44, 29.82], [-9.16, 8.96, 30.64], [-9.66, 11.59, 40.58], [0.09, 2.27, 40.87], [0.09, 2.27, 38.2], [-9.66, 11.59, 38.13], [-9.66, 11.6, 35.6], [0.09, 2.28, 35.6], [0.11, 2.25, 33.03], [-9.65, 11.58, 32.98], [-9.58, 11.52, 30.32], [0.25, 2.14, 30.49], [-11.81, 8.61, 40.58], [2.23, 5.25, 40.87], [2.23, 5.25, 38.2], [-11.8, 8.61, 38.13], [-11.8, 8.61, 35.6], [2.23, 5.26, 35.6], [2.22, 5.26, 32.97], [-11.79, 8.61, 32.99], [-11.72, 8.55, 30.35], [2.24, 5.24, 30.31]], "relaxed_positions_A": [[-8.11, 8.29, 7.13], [-10.44, 5.19, 7.26], [-6.49, 9.25, 7.98], [-8.64, 6.3, 8.01], [-5.05, 8.29, 9.15], [-7.05, 2.97, 9.11], [-5.05, 5.96, 9.24], [-9.22, 11.24, 9.42], [-6.08, 8.96, 11.06], [-8.15, 6.1, 11.11], [-8.23, 8.19, 11.14], [-10.24, 5.31, 11.21], [-9.09, 11.27, 12.9], [-5.11, 8.2, 12.99], [-5.02, 6.11, 13.0], [-9.23, 8.96, 13.03], [-10.4, 5.27, 14.7], [-1.99, 5.98, 14.77], [-6.11, 8.96, 14.89], [-8.26, 8.26, 14.95], [-5.11, 5.97, 16.63], [-9.14, 9.09, 16.66], [-9.23, 11.18, 16.66], [-4.96, 8.28, 16.76], [-8.1, 8.28, 18.43], [-10.39, 5.22, 18.53], [-6.01, 9.09, 18.53], [-8.24, 5.97, 18.56], [-5.12, 8.26, 20.24], [-7.27, 3.0, 20.3], [-5.12, 5.98, 20.42], [-9.24, 11.24, 20.49], [-6.1, 8.96, 22.16], [-8.16, 6.11, 22.19], [-8.24, 8.2, 22.2], [-10.24, 5.3, 22.29], [-9.12, 11.3, 24.01], [-5.1, 8.2, 24.03], [-5.03, 6.11, 24.04], [-9.34, 9.03, 24.0], [-10.38, 5.23, 25.75], [-2.03, 6.16, 25.79], [-6.11, 8.87, 25.94], [-8.27, 8.3, 25.82], [-5.54, 6.38, 27.16], [-8.93, 8.71, 27.79], [-9.18, 10.97, 27.88], [-5.12, 8.43, 27.95], [0.13, 2.33, 7.13], [2.09, 5.19, 7.26], [1.75, 3.28, 7.98], [-0.4, 0.33, 8.01], [-11.32, 8.29, 9.15], [-9.03, 8.93, 9.11], [-11.31, 5.96, 9.24], [-0.97, 5.27, 9.42], [-12.34, 8.96, 11.06], [-14.41, 6.1, 11.11], [0.01, 2.23, 11.14], [2.29, 5.31, 11.21], [-0.84, 5.3, 12.9], [-11.38, 8.2, 12.99], [-11.29, 6.11, 13.0], [-0.99, 2.99, 13.03], [2.13, 5.27, 14.7], [-8.26, 5.98, 14.77], [2.13, 3.0, 14.89], [-0.01, 2.29, 14.95], [-11.37, 5.97, 16.63], [-0.9, 3.12, 16.66], [-0.99, 5.22, 16.66], [-11.23, 8.28, 16.76], [0.14, 2.32, 18.43], [2.14, 5.22, 18.53], [2.23, 3.12, 18.53], [0.0, 0.01, 18.56], [-11.39, 8.26, 20.24], [-9.24, 8.96, 20.3], [-11.39, 5.98, 20.42], [-1.0, 5.27, 20.49], [2.15, 2.99, 22.16], [0.09, 0.14, 22.19], [-0.0, 2.23, 22.2], [2.29, 5.3, 22.29], [-0.85, 5.3, 24.0], [-11.43, 8.19, 24.09], [-11.3, 6.09, 24.07], [-0.93, 2.96, 24.2], [2.19, 5.22, 25.77], [-8.24, 6.05, 25.8], [-12.36, 8.88, 26.08], [-0.03, 2.32, 26.21], [-11.69, 6.22, 27.28], [-1.18, 3.17, 27.83], [-1.11, 5.33, 27.72], [-11.14, 8.29, 27.91], [-1.85, 8.29, 7.13], [-4.17, 5.19, 7.26], [-4.51, 3.28, 7.98], [-2.37, 6.3, 8.01], [-3.07, 2.32, 9.15], [-0.79, 2.97, 9.11], [1.22, 5.96, 9.24], [-7.24, 5.27, 9.42], [-4.1, 2.99, 11.06], [-1.88, 6.1, 11.11], [-1.97, 8.19, 11.14], [-3.97, 5.31, 11.21], [-7.11, 5.3, 12.9], [-3.14, 2.23, 12.99], [1.24, 6.11, 13.0], [-7.25, 2.99, 13.03], [-4.14, 5.27, 14.7], [-0.01, 0.01, 14.77], [-4.13, 3.0, 14.89], [-1.99, 8.26, 14.95], [1.16, 5.97, 16.63], [-7.17, 3.12, 16.66], [-7.26, 5.22, 16.66], [-2.99, 2.32, 16.76], [-1.83, 8.28, 18.43], [-4.12, 5.22, 18.53], [-4.04, 3.12, 18.53], [-1.97, 5.97, 18.56], [-3.15, 2.29, 20.24], [-1.0, 3.0, 20.3], [1.14, 5.98, 20.42], [-7.27, 5.27, 20.49], [-4.12, 2.99, 22.16], [-1.89, 6.11, 22.19], [-1.98, 8.2, 22.2], [-3.98, 5.3, 22.29], [-7.11, 5.3, 23.95], [-3.1, 2.23, 24.06], [1.26, 6.1, 24.09], [-7.28, 3.02, 24.06], [-4.16, 5.3, 25.78], [-14.45, 6.01, 26.07], [-4.27, 3.0, 25.84], [-2.14, 8.4, 26.06], [0.86, 6.22, 27.22], [-7.26, 3.1, 27.91], [-7.42, 5.33, 27.81], [-3.2, 2.39, 27.76], [-0.38, 4.86, 40.61], [-0.85, 7.47, 40.89], [-0.85, 7.47, 38.23], [-0.38, 4.86, 38.15], [-0.38, 4.87, 35.62], [-0.85, 7.48, 35.62], [-0.86, 7.48, 33.03], [-0.38, 4.85, 32.93], [-0.49, 4.75, 30.15], [-0.84, 7.45, 30.49], [-2.53, 1.88, 40.61], [-3.0, 4.49, 40.89], [-3.0, 4.49, 38.23], [-2.53, 1.88, 38.15], [-2.53, 1.88, 35.62], [-3.0, 4.49, 35.62], [-3.03, 4.52, 33.02], [-2.52, 1.89, 32.94], [-2.46, 2.02, 30.17], [-3.14, 4.6, 30.45], [-3.47, 7.1, 40.61], [-8.24, 3.74, 40.89], [-8.23, 3.74, 38.23], [-3.47, 7.1, 38.15], [-3.47, 7.1, 35.62], [-8.24, 3.75, 35.62], [-8.23, 3.74, 33.12], [-3.48, 7.12, 32.96], [-3.51, 7.35, 30.23], [-8.36, 3.91, 30.64], [-5.62, 4.12, 40.61], [-6.09, 6.73, 40.89], [-6.09, 6.73, 38.23], [-5.62, 4.12, 38.15], [-5.62, 4.12, 35.62], [-6.09, 6.73, 35.62], [-6.1, 6.72, 33.1], [-5.63, 4.12, 32.98], [-5.79, 4.06, 30.31], [-6.09, 6.71, 30.57], [-6.56, 9.34, 40.61], [-11.33, 5.98, 40.89], [-11.32, 5.98, 38.23], [-6.56, 9.33, 38.15], [-6.56, 9.34, 35.62], [-11.33, 5.98, 35.62], [-11.32, 5.99, 33.05], [-6.57, 9.34, 32.99], [-6.53, 9.23, 30.1], [-11.22, 5.92, 30.48], [-8.71, 6.35, 40.61], [-9.18, 8.96, 40.89], [-9.18, 8.96, 38.23], [-8.71, 6.35, 38.15], [-8.71, 6.36, 35.62], [-9.18, 8.97, 35.62], [-9.21, 8.99, 33.14], [-8.71, 6.37, 33.01], [-8.6, 6.48, 29.87], [-9.15, 8.96, 30.66], [-9.66, 11.57, 40.61], [0.09, 2.25, 40.89], [0.09, 2.25, 38.23], [-9.65, 11.57, 38.15], [-9.65, 11.58, 35.62], [0.09, 2.26, 35.62], [0.11, 2.24, 33.02], [-9.65, 11.58, 33.01], [-9.6, 11.52, 30.38], [0.26, 2.13, 30.46], [-11.8, 8.59, 40.61], [2.24, 5.24, 40.89], [2.24, 5.23, 38.23], [-11.8, 8.59, 38.15], [-11.8, 8.59, 35.62], [2.24, 5.24, 35.62], [2.25, 5.22, 32.97], [-11.8, 8.59, 33.02], [-11.73, 8.56, 30.41], [2.22, 5.25, 30.31]], "largest_force_eV_per_A": 0.055}, "notes_on_the_results": {"known_limit": "Against measurements of liquid metals on crystals with a gap, this method's works of separation did worse than predicting no change. They are those of ideal, clean faces, and can be many times the measured ones, above all on diamond, SiC and nitrides. Our DFT code often warns that a k-mesh, which is shifted off Γ, lacks the crystal's symmetry. For 107 bulk crystals with that warning, the HSE06 gaps were within 0.1 eV of VASP's. Its effect on the slabs is untested. "}, "run_times": ["structure search with the learned potential PET-MAD and D3 (224 atoms): 318 s on 16 vCPUs (AMD EPYC).", "r²SCAN+rVV10 potentials and edges of a bulk crystal in our DFT code (12 atoms): 11 s on 16 vCPUs (AMD EPYC).", "HSE06 band edges of a bulk crystal in our DFT code (12 atoms): 19 s on 16 vCPUs (AMD EPYC).", "r²SCAN+rVV10 relaxation of a slab in our DFT code, 3 runs (80 to 224 atoms): 104 to 1,466 s each on 16 vCPUs (Intel Xeon).", "r²SCAN+rVV10 single point of a slab in our DFT code (224 atoms): 355 s on 60 vCPUs (Intel Xeon).", "r²SCAN+rVV10 single point of a slab in our DFT code, 2 runs (80 to 144 atoms): 167 to 208 s each on 16 vCPUs (Intel Xeon)."]}